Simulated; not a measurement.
{"series": "Guests on In's site in In3AlAs4 (P-43m)", "what_changes": "the guest", "about": "These values are gathered from the members' own records, and the series may have further members that aren't given here. A pair of members is compared in the methods that have both. The methods disagree on it if two put it in opposite orders, each by more than any stated margin, and it's otherwise too close to tell if one is within that margin. Signs are counted likewise. A percentage is null where the mean size is within the margin. Agreement between methods doesn't show that they're right.", "quantities": [{"quantity": "the donor level, at which it stops being positive, in eV below the conduction-band bottom", "methods_and_checks": ["Each member is one guest atom in a supercell at one k-point, corrected for the cell's size, and usually by a larger cell in r²SCAN, which in narrow gaps has four. With VASP its structures were searched for in PBEsol and relaxed in r²SCAN, with rVV10 where that is named. The hybrids HSE06 and DD-RSH-CAM, in our DFT code, start mainly from those and from each other's, and r²SCAN's levels are set against HSE06's band edges, so the three aren't independent. Spin–orbit coupling is left out. Where an element has several sites, members may be on different ones. A value that isn't settled is left out, and the members' own records have further doubts. On 104 measured levels r²SCAN was 14% of the gap off on average, which passed our mark. It missed on 3d metals on a site and in Ge. On 105 measured levels HSE06 was 13% of the gap off on average, which passed our mark. It missed on 3d metals on a site, on interstitials and in Ge. On 98 measured levels DD-RSH-CAM was 16% of the gap off on average, which passed our mark. It missed on 3d metals on a site, on interstitials, in Ge, on single acceptors, on interstitial hydrogen and on 3d metals. The tests of the method as it's run here weren't blind: the calculation, and our rules for which values count, were refined after results on those cases had been seen, though nothing was fitted to them. In earlier blind tests against measurement, all three passed our mark on hydrogen and missed it on single donors, and r²SCAN passed it on 3d metals and missed it on single acceptors. A level in the gap is never negative, so the tally of signs says nothing here."], "members": [{"member": "Li", "note": "None was found in each method."}, {"member": "Be", "note": "None was found in each method."}, {"member": "B", "note": "None was found in each method."}, {"member": "C", "note": "A hydrogen-like model gives it in HSE06.", "r²SCAN+rVV10": 0.05, "HSE06": 0.0, "DD-RSH-CAM": 0.05}, {"member": "Na", "note": "It is (+2/0) in DD-RSH-CAM. A spread carrier makes it less sure in DD-RSH-CAM. None was found in HSE06. None is counted, though there may be one, in r²SCAN+rVV10.", "DD-RSH-CAM": 1.14}, {"member": "Mg", "note": "None was found in each method."}, {"member": "Si", "note": "A hydrogen-like model gives it in each method.", "r²SCAN+rVV10": 0.0, "HSE06": 0.0, "DD-RSH-CAM": 0.0}, {"member": "P", "r²SCAN+rVV10": 0.17, "HSE06": 0.09, "DD-RSH-CAM": 0.19}, {"member": "K", "note": "None is counted, though there may be one, in each method."}, {"member": "Ca", "note": "None is counted, though there may be one, in each method."}, {"member": "Sc", "note": "None was found in each method."}, {"member": "Ti", "r²SCAN+rVV10": 0.33, "HSE06": 0.67, "DD-RSH-CAM": 0.98}, {"member": "V", "note": "None was found in HSE06 and DD-RSH-CAM.", "r²SCAN+rVV10": 0.99}, {"member": "Cr", "note": "None was found in DD-RSH-CAM.", "r²SCAN+rVV10": 0.75, "HSE06": 1.0}, {"member": "Mn", "note": "None was found in each method. It has no larger supercell."}, {"member": "Fe", "note": "None was found in each method."}, {"member": "Co", "note": "None was found in r²SCAN+rVV10. None is counted, though there may be one, in HSE06 and DD-RSH-CAM. It has no larger supercell."}, {"member": "Ni", "note": "None was found in r²SCAN+rVV10 and HSE06. None is counted, though there may be one, in DD-RSH-CAM."}, {"member": "Zn", "note": "None was found in each method."}, {"member": "Ga", "note": "None was found in each method."}, {"member": "Ge", "note": "A hydrogen-like model gives it in each method.", "r²SCAN+rVV10": 0.0, "HSE06": 0.0, "DD-RSH-CAM": 0.0}, {"member": "Sr", "note": "None is counted, though there may be one, in r²SCAN+rVV10.", "HSE06": 0.86, "DD-RSH-CAM": 0.95}, {"member": "Y", "note": "None was found in each method."}, {"member": "Zr", "note": "A hydrogen-like model gives it in each method.", "r²SCAN+rVV10": 0.0, "HSE06": 0.0, "DD-RSH-CAM": 0.0}, {"member": "Nb", "r²SCAN+rVV10": 0.43, "HSE06": 0.5, "DD-RSH-CAM": 0.63}, {"member": "Mo", "r²SCAN+rVV10": 0.08, "HSE06": 0.21, "DD-RSH-CAM": 0.35}, {"member": "Ru", "note": "It rests on a trapped carrier's orbital in r²SCAN+rVV10.", "r²SCAN+rVV10": 0.33, "HSE06": 0.45, "DD-RSH-CAM": 0.61}, {"member": "Rh", "r²SCAN+rVV10": 0.62, "HSE06": 0.73, "DD-RSH-CAM": 0.91}, {"member": "Pd", "note": "It isn't settled in r²SCAN+rVV10.", "HSE06": 0.94, "DD-RSH-CAM": 1.04}, {"member": "Ag", "note": "None was found in HSE06 and DD-RSH-CAM. None is counted, though there may be one, in r²SCAN+rVV10."}, {"member": "Cd", "note": "None was found in each method."}, {"member": "Sn", "note": "A hydrogen-like model gives it in each method.", "r²SCAN+rVV10": 0.0, "HSE06": 0.0, "DD-RSH-CAM": 0.0}, {"member": "Sb", "note": "It isn't settled in HSE06.", "r²SCAN+rVV10": 0.04, "DD-RSH-CAM": 0.04}, {"member": "La", "note": "None was found in each method."}, {"member": "Ce", "note": "None was found in HSE06 and DD-RSH-CAM.", "r²SCAN+rVV10": 0.97}, {"member": "Gd", "note": "None was found in each method. Its 4f electrons are held in the core."}, {"member": "Er", "note": "None was found in each method. Its 4f electrons are held in the core."}, {"member": "Hf", "note": "A hydrogen-like model gives it in each method.", "r²SCAN+rVV10": 0.0, "HSE06": 0.0, "DD-RSH-CAM": 0.0}, {"member": "Ta", "r²SCAN+rVV10": 0.18, "HSE06": 0.19, "DD-RSH-CAM": 0.31}, {"member": "W", "note": "It isn't settled in r²SCAN+rVV10 and HSE06.", "DD-RSH-CAM": 0.09}, {"member": "Re", "r²SCAN+rVV10": 0.45, "HSE06": 0.5, "DD-RSH-CAM": 0.59}, {"member": "Ir", "r²SCAN+rVV10": 0.49, "HSE06": 0.56, "DD-RSH-CAM": 0.68}, {"member": "Pt", "r²SCAN+rVV10": 0.75, "HSE06": 0.82, "DD-RSH-CAM": 0.92}, {"member": "Au", "note": "None was found in each method."}, {"member": "Pb", "note": "A hydrogen-like model gives it in each method.", "r²SCAN+rVV10": 0.0, "HSE06": 0.0, "DD-RSH-CAM": 0.0}, {"member": "Bi", "r²SCAN+rVV10": 0.36, "HSE06": 0.31, "DD-RSH-CAM": 0.36}], "agreement": {"margin": 0.05, "all methods": {"on_each_member's_sign": {"agree": 14, "disagree": 0, "too_close_to_tell": 8}, "on_each_pair's_order": {"agree": 173, "disagree": 6, "too_close_to_tell": 47}}, "r²SCAN+rVV10 against DD-RSH-CAM": {"on_each_member's_sign": {"agree": 11, "disagree": 0, "too_close_to_tell": 8}, "on_each_pair's_order": {"agree": 122, "disagree": 6, "too_close_to_tell": 43}, "mean_difference": -0.123, "mean_absolute_difference_as_percent_of_the_mean_size": 35.3, "mean_absolute_difference_in_changes_between_members_as_percent_of_their_mean_size": 41.6}, "HSE06 against DD-RSH-CAM": {"on_each_member's_sign": {"agree": 13, "disagree": 0, "too_close_to_tell": 7}, "on_each_pair's_order": {"agree": 156, "disagree": 2, "too_close_to_tell": 32}, "mean_difference": -0.087, "mean_absolute_difference_as_percent_of_the_mean_size": 20.3, "mean_absolute_difference_in_changes_between_members_as_percent_of_their_mean_size": 19.2}}}, {"quantity": "the acceptor level, at which it turns negative, in eV above the valence-band top", "methods_and_checks": ["Each member is one guest atom in a supercell at one k-point, corrected for the cell's size, and usually by a larger cell in r²SCAN, which in narrow gaps has four. With VASP its structures were searched for in PBEsol and relaxed in r²SCAN, with rVV10 where that is named. The hybrids HSE06 and DD-RSH-CAM, in our DFT code, start mainly from those and from each other's, and r²SCAN's levels are set against HSE06's band edges, so the three aren't independent. Spin–orbit coupling is left out. Where an element has several sites, members may be on different ones. A value that isn't settled is left out, and the members' own records have further doubts. On 104 measured levels r²SCAN was 14% of the gap off on average, which passed our mark. It missed on 3d metals on a site and in Ge. On 105 measured levels HSE06 was 13% of the gap off on average, which passed our mark. It missed on 3d metals on a site, on interstitials and in Ge. On 98 measured levels DD-RSH-CAM was 16% of the gap off on average, which passed our mark. It missed on 3d metals on a site, on interstitials, in Ge, on single acceptors, on interstitial hydrogen and on 3d metals. The tests of the method as it's run here weren't blind: the calculation, and our rules for which values count, were refined after results on those cases had been seen, though nothing was fitted to them. In earlier blind tests against measurement, all three passed our mark on hydrogen and missed it on single donors, and r²SCAN passed it on 3d metals and missed it on single acceptors. A level in the gap is never negative, so the tally of signs says nothing here."], "members": [{"member": "Li", "note": "It is probably shallower than is given in r²SCAN+rVV10. A spread carrier makes it less sure in HSE06 and DD-RSH-CAM.", "r²SCAN+rVV10": 0.04, "HSE06": 0.22, "DD-RSH-CAM": 0.25}, {"member": "Be", "note": "A hydrogen-like model gives it in each method.", "r²SCAN+rVV10": 0.04, "HSE06": 0.04, "DD-RSH-CAM": 0.04}, {"member": "B", "note": "None was found in each method."}, {"member": "C", "note": "None was found in each method."}, {"member": "Na", "note": "A spread carrier makes it less sure in HSE06 and DD-RSH-CAM. It isn't settled in r²SCAN+rVV10.", "HSE06": 0.41, "DD-RSH-CAM": 0.45}, {"member": "Mg", "note": "A hydrogen-like model gives it in each method.", "r²SCAN+rVV10": 0.04, "HSE06": 0.04, "DD-RSH-CAM": 0.04}, {"member": "Si", "note": "None was found in each method."}, {"member": "P", "note": "None was found in each method."}, {"member": "K", "note": "It isn't settled in r²SCAN+rVV10.", "HSE06": 0.57, "DD-RSH-CAM": 0.61}, {"member": "Ca", "note": "A hydrogen-like model gives it in HSE06. It rests on a trapped carrier's orbital in r²SCAN+rVV10. A spread carrier makes it less sure in DD-RSH-CAM.", "r²SCAN+rVV10": 0.13, "HSE06": 0.04, "DD-RSH-CAM": 0.08}, {"member": "Sc", "note": "None was found in each method."}, {"member": "Ti", "note": "None was found in each method."}, {"member": "V", "note": "None was found in r²SCAN+rVV10 and HSE06.", "DD-RSH-CAM": 1.0}, {"member": "Cr", "r²SCAN+rVV10": 0.78, "HSE06": 0.54, "DD-RSH-CAM": 0.27}, {"member": "Mn", "note": "A spread carrier makes it less sure in DD-RSH-CAM. It has no larger supercell.", "r²SCAN+rVV10": 0.31, "HSE06": 0.1, "DD-RSH-CAM": 0.06}, {"member": "Fe", "r²SCAN+rVV10": 0.8, "HSE06": 0.42, "DD-RSH-CAM": 0.4}, {"member": "Co", "note": "It isn't settled in HSE06 and DD-RSH-CAM. It has no larger supercell.", "r²SCAN+rVV10": 0.22}, {"member": "Ni", "note": "It isn't settled in DD-RSH-CAM.", "r²SCAN+rVV10": 0.46, "HSE06": 0.06}, {"member": "Zn", "note": "A hydrogen-like model gives it in each method.", "r²SCAN+rVV10": 0.04, "HSE06": 0.04, "DD-RSH-CAM": 0.04}, {"member": "Ga", "note": "None was found in each method."}, {"member": "Ge", "note": "None was found in each method."}, {"member": "Sr", "note": "It rests on a trapped carrier's orbital in r²SCAN+rVV10.", "r²SCAN+rVV10": 0.39, "HSE06": 0.26, "DD-RSH-CAM": 0.34}, {"member": "Y", "note": "None was found in each method."}, {"member": "Zr", "note": "None was found in each method."}, {"member": "Nb", "note": "None was found in HSE06 and DD-RSH-CAM. None is counted, though there may be one, in r²SCAN+rVV10."}, {"member": "Mo", "note": "None was found in each method."}, {"member": "Ru", "note": "None is counted, though there may be one, in r²SCAN+rVV10.", "HSE06": 1.01, "DD-RSH-CAM": 0.92}, {"member": "Rh", "r²SCAN+rVV10": 0.96, "HSE06": 0.87, "DD-RSH-CAM": 0.76}, {"member": "Pd", "note": "It rests on a trapped carrier's orbital in r²SCAN+rVV10.", "r²SCAN+rVV10": 0.64, "HSE06": 0.52, "DD-RSH-CAM": 0.54}, {"member": "Ag", "note": "A spread carrier makes it less sure in HSE06 and DD-RSH-CAM. It isn't settled in r²SCAN+rVV10.", "HSE06": 0.35, "DD-RSH-CAM": 0.39}, {"member": "Cd", "note": "It is probably shallower than is given in r²SCAN+rVV10. A spread carrier makes it less sure in HSE06 and DD-RSH-CAM.", "r²SCAN+rVV10": 0.11, "HSE06": 0.18, "DD-RSH-CAM": 0.25}, {"member": "Sn", "note": "None was found in each method."}, {"member": "Sb", "note": "None was found in r²SCAN+rVV10 and DD-RSH-CAM. None is counted, though there may be one, in HSE06."}, {"member": "La", "note": "None was found in each method."}, {"member": "Ce", "note": "None was found in each method."}, {"member": "Gd", "note": "None was found in each method. Its 4f electrons are held in the core."}, {"member": "Er", "note": "None was found in each method. Its 4f electrons are held in the core."}, {"member": "Hf", "note": "None was found in each method."}, {"member": "Ta", "note": "None was found in each method."}, {"member": "W", "note": "None was found in DD-RSH-CAM. None is counted, though there may be one, in r²SCAN+rVV10 and HSE06."}, {"member": "Re", "note": "None was found in each method."}, {"member": "Ir", "r²SCAN+rVV10": 1.0, "HSE06": 0.95, "DD-RSH-CAM": 0.97}, {"member": "Pt", "r²SCAN+rVV10": 0.7, "HSE06": 0.63, "DD-RSH-CAM": 0.65}, {"member": "Au", "r²SCAN+rVV10": 0.61, "HSE06": 0.55, "DD-RSH-CAM": 0.58}, {"member": "Pb", "note": "None was found in each method."}, {"member": "Bi", "note": "None was found in each method."}], "agreement": {"margin": 0.05, "all methods": {"on_each_member's_sign": {"agree": 15, "disagree": 0, "too_close_to_tell": 5}, "on_each_pair's_order": {"agree": 137, "disagree": 16, "too_close_to_tell": 33}}, "DD-RSH-CAM against HSE06": {"on_each_member's_sign": {"agree": 15, "disagree": 0, "too_close_to_tell": 4}, "on_each_pair's_order": {"agree": 142, "disagree": 4, "too_close_to_tell": 25}, "mean_difference": -0.00526, "mean_absolute_difference_as_percent_of_the_mean_size": 12.4, "mean_absolute_difference_in_changes_between_members_as_percent_of_their_mean_size": 21.4}, "r²SCAN+rVV10 against HSE06": {"on_each_member's_sign": {"agree": 11, "disagree": 0, "too_close_to_tell": 5}, "on_each_pair's_order": {"agree": 88, "disagree": 10, "too_close_to_tell": 22}, "mean_difference": 0.0994, "mean_absolute_difference_as_percent_of_the_mean_size": 38.3, "mean_absolute_difference_in_changes_between_members_as_percent_of_their_mean_size": 49.0}}}, {"quantity": "formation energy from the elements at 0 K, with the Fermi level in mid-gap, in eV", "methods_and_checks": ["The guest comes from its element at 0 K, and any atom that it replaces returns to its own, so no compound limits their chemical potentials. The Fermi level is in the middle of HSE06's gap, and each method has its own lowest charge there. The elements have r²SCAN's structures and magnetic orders in each method, but for weak moments and moves worth under 0.05 eV, and any change that r²SCAN found in a larger supercell is added in each. Unless it's noted otherwise, the r²SCAN and rev-vdW-DF2 values are VASP's, shifted by our DFT code's difference from it on single points in r²SCAN. The HSE06 value comes from the same code and supercells as its levels, with no dispersion forces. The rev-vdW-DF2 value comes from single points in VASP on r²SCAN's structures and spins, at each charge within 0.5 eV of the lowest in r²SCAN. HSE06's and rev-vdW-DF2's formation energies haven't been checked against measurements."], "members": [{"member": "Li", "r²SCAN+rVV10": 1.07, "HSE06": 1.15, "rev-vdW-DF2": 0.67}, {"member": "Be", "r²SCAN+rVV10": 0.72, "HSE06": 0.65, "rev-vdW-DF2": 0.21}, {"member": "B", "r²SCAN+rVV10": 2.01, "HSE06": 1.93, "rev-vdW-DF2": 1.34}, {"member": "C", "r²SCAN+rVV10": 4.89, "HSE06": 4.84, "rev-vdW-DF2": 3.92}, {"member": "Na", "note": "The charge in mid-gap is −1 in r²SCAN+rVV10, −2 in HSE06.", "r²SCAN+rVV10": 1.93, "HSE06": 2.17}, {"member": "Mg", "r²SCAN+rVV10": -0.11, "HSE06": -0.05, "rev-vdW-DF2": -0.28}, {"member": "Si", "r²SCAN+rVV10": 0.68, "HSE06": 0.57, "rev-vdW-DF2": 0.29}, {"member": "P", "r²SCAN+rVV10": 2.22, "HSE06": 2.08, "rev-vdW-DF2": 1.64}, {"member": "K", "note": "The charge in mid-gap is −1 in r²SCAN+rVV10, 0 in HSE06.", "r²SCAN+rVV10": 2.59, "HSE06": 2.93}, {"member": "Ca", "r²SCAN+rVV10": -0.26, "HSE06": -0.08, "rev-vdW-DF2": -0.26}, {"member": "Sc", "note": "HSE06's value rests on elemental Sc, and a hybrid is poorly suited to a metal with partly filled d bands.", "r²SCAN+rVV10": -1.2, "HSE06": -1.25, "rev-vdW-DF2": -1.14}, {"member": "Ti", "note": "The charge in mid-gap is +1 in r²SCAN+rVV10, 0 in HSE06, +1 in rev-vdW-DF2. HSE06's value rests on elemental Ti, and a hybrid is poorly suited to a metal with partly filled d bands.", "r²SCAN+rVV10": -0.05, "HSE06": -0.18, "rev-vdW-DF2": -0.17}, {"member": "V", "note": "HSE06's value rests on elemental V, and a hybrid is poorly suited to a metal with partly filled d bands.", "r²SCAN+rVV10": 0.61, "HSE06": -0.06, "rev-vdW-DF2": 0.86}, {"member": "Cr", "note": "The charge in mid-gap is 0 in r²SCAN+rVV10, 0 in HSE06, +1 in rev-vdW-DF2. HSE06's value rests on elemental Cr, and a hybrid is poorly suited to a magnetic metal.", "r²SCAN+rVV10": 1.3, "HSE06": 1.1, "rev-vdW-DF2": 1.29}, {"member": "Mn", "note": "The charge in mid-gap is −1 in r²SCAN+rVV10, −1 in HSE06, 0 in rev-vdW-DF2. HSE06's value rests on elemental Mn, and a hybrid is poorly suited to a magnetic metal. It has no larger supercell.", "r²SCAN+rVV10": 0.59, "HSE06": -0.08, "rev-vdW-DF2": 0.96}, {"member": "Fe", "note": "The charge in mid-gap is 0 in r²SCAN+rVV10, −1 in HSE06, 0 in rev-vdW-DF2. HSE06's value rests on elemental Fe, and a hybrid is poorly suited to a magnetic metal.", "r²SCAN+rVV10": 1.52, "HSE06": 0.95, "rev-vdW-DF2": 1.43}, {"member": "Co", "note": "It has no larger supercell.", "r²SCAN+rVV10": 1.69, "rev-vdW-DF2": 1.68}, {"member": "Ni", "note": "The charge in mid-gap is −1 in r²SCAN+rVV10, −1 in HSE06, 0 in rev-vdW-DF2. HSE06's value rests on elemental Ni, and a hybrid is poorly suited to a magnetic metal.", "r²SCAN+rVV10": 1.79, "HSE06": 1.12, "rev-vdW-DF2": 1.44}, {"member": "Zn", "r²SCAN+rVV10": 0.54, "HSE06": 0.44, "rev-vdW-DF2": 0.23}, {"member": "Ga", "r²SCAN+rVV10": -0.06, "HSE06": -0.17, "rev-vdW-DF2": -0.31}, {"member": "Ge", "r²SCAN+rVV10": 0.79, "HSE06": 0.66, "rev-vdW-DF2": 0.38}, {"member": "Sr", "note": "The charge in mid-gap is −1 in r²SCAN+rVV10, −1 in HSE06, 0 in rev-vdW-DF2.", "r²SCAN+rVV10": 0.27, "HSE06": 0.46, "rev-vdW-DF2": 0.34}, {"member": "Y", "note": "HSE06's value rests on elemental Y, and a hybrid is poorly suited to a metal with partly filled d bands.", "r²SCAN+rVV10": -1.19, "HSE06": -1.18, "rev-vdW-DF2": -1.0}, {"member": "Zr", "note": "HSE06's value rests on elemental Zr, and a hybrid is poorly suited to a metal with partly filled d bands.", "r²SCAN+rVV10": -0.38, "HSE06": -0.36, "rev-vdW-DF2": -0.32}, {"member": "Nb", "note": "HSE06's value rests on elemental Nb, and a hybrid is poorly suited to a metal with partly filled d bands.", "r²SCAN+rVV10": 1.35, "HSE06": 1.28, "rev-vdW-DF2": 1.36}, {"member": "Mo", "note": "HSE06's value rests on elemental Mo, and a hybrid is poorly suited to a metal with partly filled d bands.", "r²SCAN+rVV10": 2.16, "HSE06": 2.1, "rev-vdW-DF2": 2.16}, {"member": "Ru", "note": "HSE06's value rests on elemental Ru, and a hybrid is poorly suited to a metal with partly filled d bands.", "r²SCAN+rVV10": 2.19, "HSE06": 1.85, "rev-vdW-DF2": 1.83}, {"member": "Rh", "note": "The charge in mid-gap is 0 in r²SCAN+rVV10, 0 in HSE06, +1 in rev-vdW-DF2. HSE06's value rests on elemental Rh, and a hybrid is poorly suited to a metal with partly filled d bands.", "r²SCAN+rVV10": 1.89, "HSE06": 1.45, "rev-vdW-DF2": 1.51}, {"member": "Pd", "note": "HSE06's value rests on elemental Pd, and a hybrid is poorly suited to a metal with partly filled d bands.", "r²SCAN+rVV10": 1.93, "HSE06": 1.66}, {"member": "Ag", "r²SCAN+rVV10": 2.32, "HSE06": 2.29, "rev-vdW-DF2": 1.86}, {"member": "Cd", "r²SCAN+rVV10": 0.83, "HSE06": 0.81, "rev-vdW-DF2": 0.67}, {"member": "Sn", "r²SCAN+rVV10": 0.41, "HSE06": 0.37, "rev-vdW-DF2": 0.21}, {"member": "Sb", "r²SCAN+rVV10": 1.68, "HSE06": 1.55, "rev-vdW-DF2": 1.38}, {"member": "La", "note": "HSE06's value rests on elemental La, and a hybrid is poorly suited to a metal with partly filled d bands.", "r²SCAN+rVV10": -0.81, "HSE06": -0.8, "rev-vdW-DF2": -0.52}, {"member": "Ce", "note": "The charge in mid-gap is 0 in r²SCAN+rVV10, 0 in HSE06, +1 in rev-vdW-DF2. HSE06's value rests on elemental Ce, and a hybrid is poorly suited to a metal with partly filled d bands.", "r²SCAN+rVV10": -0.6, "HSE06": -1.5, "rev-vdW-DF2": -0.06}, {"member": "Gd", "note": "The 4f electrons of Gd are held in the core, in the metal too, which may move all these values alike by some tenths of an eV. Its 4f electrons are held in the core.", "r²SCAN+rVV10": -1.09, "HSE06": -1.07, "rev-vdW-DF2": -0.83}, {"member": "Er", "note": "The 4f electrons of Er are held in the core, in the metal too, which may move all these values alike by some tenths of an eV. Its 4f electrons are held in the core.", "r²SCAN+rVV10": -1.16, "HSE06": -1.14, "rev-vdW-DF2": -0.94}, {"member": "Hf", "note": "HSE06's value rests on elemental Hf, and a hybrid is poorly suited to a metal with partly filled d bands.", "r²SCAN+rVV10": -0.24, "HSE06": -0.26, "rev-vdW-DF2": -0.2}, {"member": "Ta", "note": "The charge in mid-gap is +1 in r²SCAN+rVV10, +1 in HSE06, +2 in rev-vdW-DF2. HSE06's value rests on elemental Ta, and a hybrid is poorly suited to a metal with partly filled d bands.", "r²SCAN+rVV10": 1.72, "HSE06": 1.63, "rev-vdW-DF2": 1.67}, {"member": "W", "r²SCAN+rVV10": 2.97, "rev-vdW-DF2": 2.86}, {"member": "Re", "note": "HSE06's value rests on elemental Re, and a hybrid is poorly suited to a metal with partly filled d bands.", "r²SCAN+rVV10": 3.26, "HSE06": 3.11, "rev-vdW-DF2": 2.97}, {"member": "Ir", "note": "The charge in mid-gap is +1 in r²SCAN+rVV10, 0 in HSE06, +1 in rev-vdW-DF2. HSE06's value rests on elemental Ir, and a hybrid is poorly suited to a metal with partly filled d bands.", "r²SCAN+rVV10": 2.39, "HSE06": 2.08, "rev-vdW-DF2": 1.93}, {"member": "Pt", "note": "HSE06's value rests on elemental Pt, and a hybrid is poorly suited to a metal with partly filled d bands.", "r²SCAN+rVV10": 1.87, "HSE06": 1.56, "rev-vdW-DF2": 1.41}, {"member": "Au", "r²SCAN+rVV10": 2.15, "HSE06": 2.1, "rev-vdW-DF2": 1.61}, {"member": "Pb", "r²SCAN+rVV10": 1.04, "HSE06": 1.02, "rev-vdW-DF2": 0.93}, {"member": "Bi", "r²SCAN+rVV10": 1.73, "HSE06": 1.75, "rev-vdW-DF2": 1.48}], "agreement": {"margin": 0.1, "all methods": {"on_each_member's_sign": {"agree": 39, "disagree": 0, "too_close_to_tell": 7}, "on_each_pair's_order": {"agree": 873, "disagree": 54, "too_close_to_tell": 102}}, "HSE06 against r²SCAN+rVV10": {"on_each_member's_sign": {"agree": 38, "disagree": 0, "too_close_to_tell": 6}, "on_each_pair's_order": {"agree": 850, "disagree": 18, "too_close_to_tell": 78}, "mean_difference": -0.132, "mean_absolute_difference_as_percent_of_the_mean_size": 13.7, "mean_absolute_difference_in_changes_between_members_as_percent_of_their_mean_size": 17.8}, "rev-vdW-DF2 against r²SCAN+rVV10": {"on_each_member's_sign": {"agree": 40, "disagree": 0, "too_close_to_tell": 3}, "on_each_pair's_order": {"agree": 790, "disagree": 28, "too_close_to_tell": 85}, "mean_difference": -0.163, "mean_absolute_difference_as_percent_of_the_mean_size": 20.3, "mean_absolute_difference_in_changes_between_members_as_percent_of_their_mean_size": 23.2}}}, {"quantity": "its charge with the Fermi level in mid-gap", "methods_and_checks": ["Each member is one guest atom in a supercell at one k-point, corrected for the cell's size, and usually by a larger cell in r²SCAN, which in narrow gaps has four. With VASP its structures were searched for in PBEsol and relaxed in r²SCAN, with rVV10 where that is named. The hybrids HSE06 and DD-RSH-CAM, in our DFT code, start mainly from those and from each other's, and r²SCAN's levels are set against HSE06's band edges, so the three aren't independent. Spin–orbit coupling is left out. Where an element has several sites, members may be on different ones. A value that isn't settled is left out, and the members' own records have further doubts. On 104 measured levels r²SCAN was 14% of the gap off on average, which passed our mark. It missed on 3d metals on a site and in Ge. On 105 measured levels HSE06 was 13% of the gap off on average, which passed our mark. It missed on 3d metals on a site, on interstitials and in Ge. On 98 measured levels DD-RSH-CAM was 16% of the gap off on average, which passed our mark. It missed on 3d metals on a site, on interstitials, in Ge, on single acceptors, on interstitial hydrogen and on 3d metals. The tests of the method as it's run here weren't blind: the calculation, and our rules for which values count, were refined after results on those cases had been seen, though nothing was fitted to them. In earlier blind tests against measurement, all three passed our mark on hydrogen and missed it on single donors, and r²SCAN passed it on 3d metals and missed it on single acceptors. In the tallies, a charge of 0 or two equal charges count as too close to tell."], "members": [{"member": "Li", "r²SCAN+rVV10": -2.0, "HSE06": -2.0, "DD-RSH-CAM": -2.0}, {"member": "Be", "r²SCAN+rVV10": -1.0, "HSE06": -1.0, "DD-RSH-CAM": -1.0}, {"member": "B", "r²SCAN+rVV10": 0.0, "HSE06": 0.0, "DD-RSH-CAM": 0.0}, {"member": "C", "r²SCAN+rVV10": 1.0, "HSE06": 1.0, "DD-RSH-CAM": 1.0}, {"member": "Na", "r²SCAN+rVV10": -1.0, "HSE06": -2.0, "DD-RSH-CAM": -2.0}, {"member": "Mg", "r²SCAN+rVV10": -1.0, "HSE06": -1.0, "DD-RSH-CAM": -1.0}, {"member": "Si", "r²SCAN+rVV10": 1.0, "HSE06": 1.0, "DD-RSH-CAM": 1.0}, {"member": "P", "r²SCAN+rVV10": 2.0, "HSE06": 2.0, "DD-RSH-CAM": 2.0}, {"member": "K", "r²SCAN+rVV10": -1.0, "HSE06": 0.0, "DD-RSH-CAM": 0.0}, {"member": "Ca", "r²SCAN+rVV10": -1.0, "HSE06": -1.0, "DD-RSH-CAM": -1.0}, {"member": "Sc", "r²SCAN+rVV10": 0.0, "HSE06": 0.0, "DD-RSH-CAM": 0.0}, {"member": "Ti", "r²SCAN+rVV10": 1.0, "HSE06": 0.0, "DD-RSH-CAM": 0.0}, {"member": "V", "r²SCAN+rVV10": 0.0, "HSE06": 0.0, "DD-RSH-CAM": 0.0}, {"member": "Cr", "r²SCAN+rVV10": 0.0, "HSE06": 0.0, "DD-RSH-CAM": -1.0}, {"member": "Mn", "note": "It has no larger supercell.", "r²SCAN+rVV10": -1.0, "HSE06": -1.0, "DD-RSH-CAM": -1.0}, {"member": "Fe", "r²SCAN+rVV10": 0.0, "HSE06": -1.0, "DD-RSH-CAM": -1.0}, {"member": "Co", "note": "It has no larger supercell.", "r²SCAN+rVV10": -1.0}, {"member": "Ni", "r²SCAN+rVV10": -1.0, "HSE06": -1.0}, {"member": "Zn", "r²SCAN+rVV10": -1.0, "HSE06": -1.0, "DD-RSH-CAM": -1.0}, {"member": "Ga", "r²SCAN+rVV10": 0.0, "HSE06": 0.0, "DD-RSH-CAM": 0.0}, {"member": "Ge", "r²SCAN+rVV10": 1.0, "HSE06": 1.0, "DD-RSH-CAM": 1.0}, {"member": "Sr", "r²SCAN+rVV10": -1.0, "HSE06": -1.0, "DD-RSH-CAM": -1.0}, {"member": "Y", "r²SCAN+rVV10": 0.0, "HSE06": 0.0, "DD-RSH-CAM": 0.0}, {"member": "Zr", "r²SCAN+rVV10": 1.0, "HSE06": 1.0, "DD-RSH-CAM": 1.0}, {"member": "Nb", "r²SCAN+rVV10": 1.0, "HSE06": 1.0, "DD-RSH-CAM": 0.0}, {"member": "Mo", "r²SCAN+rVV10": 1.0, "HSE06": 1.0, "DD-RSH-CAM": 1.0}, {"member": "Ru", "r²SCAN+rVV10": 1.0, "HSE06": 1.0, "DD-RSH-CAM": 0.0}, {"member": "Rh", "r²SCAN+rVV10": 0.0, "HSE06": 0.0, "DD-RSH-CAM": 0.0}, {"member": "Pd", "r²SCAN+rVV10": 0.0, "HSE06": 0.0, "DD-RSH-CAM": -1.0}, {"member": "Ag", "r²SCAN+rVV10": -1.0, "HSE06": -1.0, "DD-RSH-CAM": -1.0}, {"member": "Cd", "r²SCAN+rVV10": -1.0, "HSE06": -1.0, "DD-RSH-CAM": -1.0}, {"member": "Sn", "r²SCAN+rVV10": 1.0, "HSE06": 1.0, "DD-RSH-CAM": 1.0}, {"member": "Sb", "r²SCAN+rVV10": 2.0, "HSE06": 2.0, "DD-RSH-CAM": 2.0}, {"member": "La", "r²SCAN+rVV10": 0.0, "HSE06": 0.0, "DD-RSH-CAM": 0.0}, {"member": "Ce", "r²SCAN+rVV10": 0.0, "HSE06": 0.0, "DD-RSH-CAM": 0.0}, {"member": "Gd", "note": "Its 4f electrons are held in the core.", "r²SCAN+rVV10": 0.0, "HSE06": 0.0, "DD-RSH-CAM": 0.0}, {"member": "Er", "note": "Its 4f electrons are held in the core.", "r²SCAN+rVV10": 0.0, "HSE06": 0.0, "DD-RSH-CAM": 0.0}, {"member": "Hf", "r²SCAN+rVV10": 1.0, "HSE06": 1.0, "DD-RSH-CAM": 1.0}, {"member": "Ta", "r²SCAN+rVV10": 1.0, "HSE06": 1.0, "DD-RSH-CAM": 1.0}, {"member": "W", "r²SCAN+rVV10": 1.0, "DD-RSH-CAM": 1.0}, {"member": "Re", "r²SCAN+rVV10": 1.0, "HSE06": 1.0, "DD-RSH-CAM": 0.0}, {"member": "Ir", "r²SCAN+rVV10": 1.0, "HSE06": 0.0, "DD-RSH-CAM": 0.0}, {"member": "Pt", "r²SCAN+rVV10": 0.0, "HSE06": 0.0, "DD-RSH-CAM": 0.0}, {"member": "Au", "r²SCAN+rVV10": 0.0, "HSE06": 0.0, "DD-RSH-CAM": 0.0}, {"member": "Pb", "r²SCAN+rVV10": 1.0, "HSE06": 1.0, "DD-RSH-CAM": 1.0}, {"member": "Bi", "r²SCAN+rVV10": 1.0, "HSE06": 1.0, "DD-RSH-CAM": 1.0}], "agreement": {"all methods": {"on_each_member's_sign": {"agree": 24, "disagree": 0, "too_close_to_tell": 21}, "on_each_pair's_order": {"agree": 598, "disagree": 3, "too_close_to_tell": 388}}, "HSE06 against r²SCAN+rVV10": {"on_each_member's_sign": {"agree": 26, "disagree": 0, "too_close_to_tell": 18}, "on_each_pair's_order": {"agree": 625, "disagree": 1, "too_close_to_tell": 320}, "mean_difference": -0.0682, "mean_absolute_difference_as_percent_of_the_mean_size": 15.6, "mean_absolute_difference_in_changes_between_members_as_percent_of_their_mean_size": 20.9}, "DD-RSH-CAM against r²SCAN+rVV10": {"on_each_member's_sign": {"agree": 23, "disagree": 0, "too_close_to_tell": 21}, "on_each_pair's_order": {"agree": 570, "disagree": 3, "too_close_to_tell": 373}, "mean_difference": -0.182, "mean_absolute_difference_as_percent_of_the_mean_size": 31.2, "mean_absolute_difference_in_changes_between_members_as_percent_of_their_mean_size": 37.4}}}, {"quantity": "the distance from the guest to its nearest atom at that charge, in Å", "methods_and_checks": ["It is VASP's, in the first supercell, after a search in PBEsol, and wasn't checked against measurement. Each functional relaxes from the last one's structure, and stops once it's predicted to gain under 8 meV more (16 in r²SCAN, after its first step), so distances may be a few hundredths of an Å off its own minimum, or still the last one's."], "members": [{"member": "Li", "r²SCAN+rVV10": 2.47}, {"member": "Be", "r²SCAN+rVV10": 2.3}, {"member": "B", "r²SCAN+rVV10": 2.17}, {"member": "C", "r²SCAN+rVV10": 2.09}, {"member": "Na", "r²SCAN+rVV10": 2.71}, {"member": "Mg", "r²SCAN+rVV10": 2.56}, {"member": "Si", "r²SCAN+rVV10": 2.4}, {"member": "P", "r²SCAN+rVV10": 2.38}, {"member": "K", "r²SCAN+rVV10": 2.88}, {"member": "Ca", "r²SCAN+rVV10": 2.78}, {"member": "Sc", "r²SCAN+rVV10": 2.62}, {"member": "Ti", "r²SCAN+rVV10": 2.49}, {"member": "V", "r²SCAN+rVV10": 2.48}, {"member": "Cr", "r²SCAN+rVV10": 2.47}, {"member": "Mn", "note": "It has no larger supercell.", "r²SCAN+rVV10": 2.51}, {"member": "Fe", "r²SCAN+rVV10": 2.44}, {"member": "Co", "note": "It has no larger supercell.", "r²SCAN+rVV10": 2.39}, {"member": "Ni", "r²SCAN+rVV10": 2.35}, {"member": "Zn", "r²SCAN+rVV10": 2.45}, {"member": "Ga", "r²SCAN+rVV10": 2.48}, {"member": "Ge", "r²SCAN+rVV10": 2.47}, {"member": "Sr", "r²SCAN+rVV10": 2.89}, {"member": "Y", "r²SCAN+rVV10": 2.76}, {"member": "Zr", "r²SCAN+rVV10": 2.62}, {"member": "Nb", "r²SCAN+rVV10": 2.54}, {"member": "Mo", "r²SCAN+rVV10": 2.49}, {"member": "Ru", "r²SCAN+rVV10": 2.38}, {"member": "Rh", "r²SCAN+rVV10": 2.42}, {"member": "Pd", "r²SCAN+rVV10": 2.43}, {"member": "Ag", "r²SCAN+rVV10": 2.55}, {"member": "Cd", "r²SCAN+rVV10": 2.62}, {"member": "Sn", "r²SCAN+rVV10": 2.62}, {"member": "Sb", "r²SCAN+rVV10": 2.63}, {"member": "La", "r²SCAN+rVV10": 2.88}, {"member": "Ce", "r²SCAN+rVV10": 2.85}, {"member": "Gd", "note": "Its 4f electrons are held in the core.", "r²SCAN+rVV10": 2.77}, {"member": "Er", "note": "Its 4f electrons are held in the core.", "r²SCAN+rVV10": 2.7}, {"member": "Hf", "r²SCAN+rVV10": 2.59}, {"member": "Ta", "r²SCAN+rVV10": 2.53}, {"member": "W", "r²SCAN+rVV10": 2.47}, {"member": "Re", "r²SCAN+rVV10": 2.41}, {"member": "Ir", "r²SCAN+rVV10": 2.4}, {"member": "Pt", "r²SCAN+rVV10": 2.43}, {"member": "Au", "r²SCAN+rVV10": 2.53}, {"member": "Pb", "r²SCAN+rVV10": 2.69}, {"member": "Bi", "r²SCAN+rVV10": 2.77}]}]}